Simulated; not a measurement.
{"material": "Pm-3m BaMoO₃(111) on R-3c TeO₃(0001)", "family": "metals on semiconductors and insulators", "design": {"substrate": "TeO3", "film": "BaMoO3", "fit": 1}, "method": "One abrupt interface between two stoichiometric slabs in vacuum, at 0 K, with the film strained to the substrate. Indices are on the axes of each space group's standard setting. Each crystal was relaxed beforehand in r²SCAN+rVV10 in VASP. The learned potential PET-MAD ranked its faces and endings, and with D3 chose the arrangement, and but for magnetic metals and some other magnets set the film's thinning and inner displacements and each slab's far face, which DFT holds as they are. r²SCAN+rVV10 in our DFT code (PAW, 480 eV, dipole correction) relaxed up to 6 Å on each side of the interface, and the same atoms of each slab alone, for up to three pairs of endings. The values are those of the pair with the highest work of separation less the cost of its two cuts, which is the potential's less what the bare slabs gain in DFT. Band edges are those of the unstrained bulk crystals in HSE06, plus any spin–orbit shift from r²SCAN in VASP, lined up by the atoms' potentials in each slab's middle, and followed to the interface along any field there.", "check_against_measurements": {"summary": "The barriers were compared with published measurements on 249 pairs, whatever face was measured and with a pair's two barriers related by its measured gap, and were 0.45 eV off for electrons and 0.53 for holes (root mean square), with the largest misses on wide gaps. Their differences between two substrates under one metal beat predicting none, though for electrons only narrowly without the gaps of over 5 eV, but those between two metals on one substrate didn't: they were 0.44 eV off against 0.38, though 70% of those measured at 0.2 eV or more had the right sign. The works were compared with those of 62 pairs, mostly from liquid drops on ceramics or glass and then raised by 28% (the median by which the solid metals' calculated surface energies exceed their liquids' measured surface tensions), and were 0.76 J/m² too high on average, most of all on nitrides, SiC and diamond, and their differences were worse than predicting none (1.04 against 0.54 J/m²). The dipole is unchecked. Where two metals' barriers were calculated to differ by 0.65 eV or more, the measured difference was typically a third of that, so a ranking of metals is the calculation's, and may not hold in real contacts. The 25 electron barriers that were calculated at 0.6 eV or less, with 1.5 eV or more for holes, were 0.5 eV too low on average. About a fifth of the library was added after this comparison: most of its magnets, ordered alloys and semimetals, every crystal of over 24 atoms, and those with Pr, Nd or a noble gas. Eleven electron barriers with those metals, seven of them Cr's, were then 0.77 eV off, or 0.43 without Cr on BN, which was 2.2 eV too low. Three more were stopped unfinished.", "properties": {"electron barrier": {"bar": "missed, with an error in a change of substrate of 0.63 eV, against a bar of 0.40 and 1.31 for predicting no change", "least_change_taken_as_resolved": "0.65 eV"}, "hole barrier": {"bar": "missed, with an error in a change of substrate of 0.80 eV, against a bar of 0.40 and 1.71 for predicting no change", "least_change_taken_as_resolved": "0.8 eV"}}, "failed": {"a barrier's change between two metals on one substrate": "an error of 0.44 eV, against a bar of 0.40 and 0.38 for predicting no change", "work of separation": "an error in a change of 1.04 J/m², against a bar of 0.45 and 0.54 for predicting no change"}}, "known_limit": "Against measurements of liquid metals on crystals with a gap, this method's works of separation did worse than predicting no change. They are those of ideal, clean faces, and can be many times the measured ones, above all on diamond, SiC and nitrides. Our DFT code often warns that a k-mesh, which is shifted off Γ, lacks the crystal's symmetry. For 107 bulk crystals with that warning, the HSE06 gaps were within 0.1 eV of VASP's. Its effect on the slabs is untested.", "warnings": ["Nothing tests how far the two crystals would react in time, or whether this interface could be grown. Other faces, endings or oxygen contents can give very different values."], "caution": "Some of these results are doubtful; see the notes after them.", "substrate": {"formula": "TeO3", "space_group": "R-3c", "lattice_lengths_A": [4.883, 4.883, 13.041], "face": "(0001)", "cells_in_the_ending": 2, "outer_planes_before_relaxing": "O₃, Te₂ at 1.1 Å, O₆ at 2.2 Å", "on_the_relaxed_bare_face": "each element's outermost atom lies at a depth of 0.0 Å for O and 1.4 Å for Te", "hse06_gap_eV": 3.15, "r2scan_rvv10_gap_without_spin_orbit_coupling_eV": 2.13, "spin_orbit_coupling_included": true, "bare_ionisation_energy_eV": 9.87, "bare_electron_affinity_eV": 6.72}, "film": {"formula": "BaMoO3", "space_group": "Pm-3m", "lattice_lengths_A": [4.03, 4.03, 4.03], "face": "(111)", "cells_in_the_ending": 1, "outer_planes_before_relaxing": "Mo, BaO₃ at 1.2 Å, Mo at 2.3 Å", "on_the_relaxed_bare_face": "each element's outermost atom lies at a depth of 0.0 Å for Mo, 0.6 Å for O and 0.9 Å for Ba", "note": "The lattice lengths are the unstrained crystal's, and the bare levels the strained film's.", "bare_work_function_eV": 4.06}, "fit": "3 cells of BaMoO₃(111) on 4 of TeO₃(0001), with [11-2] along [11-20], in 82.6 Å² and 219 atoms; the film is strained by −1.1% and −1.1% in the plane and +0.9% along its normal", "values": {"electron_barrier_eV": -0.33, "hole_barrier_eV": 3.48, "work_of_separation_J_per_m2": 5.55, "shortest_distance_across_A": 1.75, "interface_dipole_eV": -2.32}, "standard_errors": {"electron_barrier_eV": 0.33, "hole_barrier_eV": 0.33, "interface_dipole_eV": 0.33}, "definitions": {"electron_barrier_eV": "The substrate's conduction edge less the Fermi level.", "hole_barrier_eV": "The Fermi level less the substrate's valence edge.", "work_of_separation_J_per_m2": "The energy to part the interface into two relaxed slabs, with the film still strained.", "shortest_distance_across_A": "The shortest distance between an atom of the substrate and one of the film.", "interface_dipole_eV": "How far joining raises the film's levels against the substrate's, from where a common vacuum level puts them.", "standard_errors": "Rough allowances for tied endings, a field in a slab, charge in r²SCAN's bands or a semimetal's gap on the k-mesh. They aren't statistical, and leave out the method's own error."}, "search": ["the learned potential PET-MAD, with D3's dispersion, relaxed 64 placings of 4 pairs of endings, and has a work of separation of 5.76 J/m² for this one", "TeO₃(0001) is made neutral by a partly filled outer plane, and ends, before relaxing and in 2 cells of its face, in O₃, Te₂ at 1.1 Å, O₆ at 2.2 Å", "BaMoO₃ ends, before relaxing and in one cell of its face, in Mo, BaO₃ at 1.2 Å, Mo at 2.3 Å"], "other_endings": [], "bonding": "shortest distance across 1.75 Å (Mo–O, the film's atom first); contacts within 1.17 times their covalent radii and 0.7 Å of both atoms' shortest: Mo–O 7.3 per nm² at 1.75–1.76 Å", "structure": {"cell_A": [[-4.883, 8.458, 0.0], [-4.883, -8.458, 0.0], [0.0, 0.0, 46.08]], "symbols": "O O O Te Te O O O O O O Te Te O O O O O O Te Te O O O O O O Te Te O O O O O O Te Te O O O O O O Te Te O O O O O O Te Te O O O O O O Te Te O O O O O O Te Te O O O O O O Te Te O O O O O O Te Te O O O O O O Te Te O O O O O O Te Te O O O O O O Te Te O O O O O O Te Te O O O O O O Te Te O O O O O O Te Te O O O O O O Te Te O O O Ba O O O Mo Ba O O O Mo Ba O O O Mo Ba O O O Mo Ba O O O Mo Ba O O O Mo Ba O O O Mo Ba O O O Mo Ba O O O Mo Ba O O O Mo Ba O O O Mo Ba O O O Mo Ba O O O Mo Ba O O O Mo Ba O O O Mo", "substrate_atoms": 144, "positions_from_the_learned_potential_A": [[-0.73, 0.32, 7.3], [-4.53, -7.33, 7.11], [-5.44, -2.26, 6.74], [-4.75, -2.86, 8.29], [-7.47, 1.42, 8.27], [-5.72, -1.55, 9.36], [-8.05, -0.12, 9.22], [-5.76, 1.49, 9.29], [-0.87, -1.47, 9.4], [-3.13, -0.13, 9.14], [-3.25, -2.72, 9.47], [-7.31, -1.47, 10.45], [-2.43, -1.38, 10.54], [-6.47, 2.91, 11.54], [-4.15, 1.36, 11.54], [-6.47, -0.1, 11.53], [-4.03, -1.31, 11.56], [-1.7, -2.81, 11.58], [-1.59, -0.03, 11.57], [-7.31, 4.23, 12.69], [-4.9, -0.0, 12.68], [-3.32, -2.93, 13.77], [-5.57, -1.41, 13.77], [-3.32, 0.11, 13.77], [-5.76, 1.3, 13.77], [-8.01, 2.82, 13.77], [-8.2, 0.11, 13.77], [-4.88, -2.82, 14.86], [-7.32, 1.41, 14.86], [-4.01, 1.52, 15.95], [-1.76, 0.0, 15.95], [-4.01, -1.52, 15.95], [-1.56, -2.71, 15.95], [-6.64, 0.0, 15.95], [-6.45, 2.71, 15.95], [-7.32, -1.41, 17.03], [-2.44, -1.41, 17.03], [-8.2, -0.11, 18.12], [-3.13, -2.82, 18.12], [-0.88, -1.3, 18.12], [-3.32, -0.11, 18.12], [-5.57, 1.41, 18.12], [-5.76, -1.3, 18.12], [-2.44, -4.23, 19.21], [-4.88, 0.0, 19.21], [-1.56, 0.11, 20.29], [-6.64, 2.82, 20.29], [-8.89, 1.3, 20.29], [-6.45, 0.11, 20.29], [-4.2, -1.41, 20.29], [-4.01, 1.3, 20.29], [-4.88, -2.82, 21.35], [-7.33, 1.41, 21.35], [-5.7, -1.48, 22.55], [-8.07, 0.03, 22.55], [-5.76, 1.44, 22.54], [-5.69, 6.98, 22.54], [-3.18, 0.02, 22.55], [-3.3, -2.78, 22.53], [-7.33, -1.41, 23.54], [-2.43, -1.42, 23.54], [-6.43, 2.85, 24.82], [-4.13, 1.46, 24.82], [-6.52, -0.09, 24.82], [-3.98, -1.41, 24.79], [-1.69, -2.76, 24.82], [-1.65, -0.08, 24.82], [-2.44, -4.23, 25.73], [-4.86, -0.03, 25.71], [-2.3, -1.25, 27.73], [-4.77, 2.49, 27.73], [-7.18, 1.1, 27.71], [-3.17, -3.91, 7.3], [-2.09, -3.1, 7.11], [-3.0, 1.97, 6.74], [-2.31, 1.37, 8.29], [-5.03, 5.65, 8.27], [-3.27, 2.68, 9.36], [-5.61, 4.11, 9.22], [-3.31, 5.72, 9.29], [-3.31, -5.7, 9.4], [-5.57, -4.36, 9.14], [-5.7, -6.95, 9.47], [-4.87, 2.76, 10.45], [-4.87, -5.61, 10.54], [-8.91, -1.32, 11.54], [-6.59, -2.87, 11.54], [-4.03, 4.13, 11.53], [-6.47, -5.54, 11.56], [-4.14, -7.04, 11.58], [-4.03, -4.25, 11.57], [-9.75, -0.0, 12.69], [-2.46, 4.23, 12.68], [-0.88, 1.3, 13.77], [-3.13, 2.82, 13.77], [-5.76, -4.12, 13.77], [-3.32, 5.53, 13.77], [-5.57, 7.05, 13.77], [-5.76, 4.34, 13.77], [-2.44, 1.41, 14.86], [-4.88, 5.64, 14.86], [-6.45, -2.71, 15.95], [-4.2, -4.23, 15.95], [-1.56, 2.71, 15.95], [-4.01, -6.94, 15.95], [-4.2, 4.23, 15.95], [-4.01, 6.94, 15.95], [-4.88, 2.82, 17.03], [-4.88, -5.64, 17.03], [-5.76, 4.12, 18.12], [-5.57, -7.05, 18.12], [-3.32, -5.53, 18.12], [-5.76, -4.34, 18.12], [-8.01, -2.82, 18.12], [-3.32, 2.93, 18.12], [-0.0, 0.0, 19.21], [-2.44, 4.23, 19.21], [-4.01, -4.12, 20.29], [-4.2, 7.05, 20.29], [-6.45, 5.53, 20.29], [-4.01, 4.34, 20.29], [-1.76, 2.82, 20.29], [-6.45, -2.93, 20.29], [-2.44, 1.41, 21.36], [-4.88, 5.64, 21.35], [-3.27, 2.74, 22.54], [-5.64, 4.25, 22.53], [-3.32, 5.68, 22.55], [-8.15, 2.75, 22.54], [-5.64, -4.19, 22.55], [-0.87, 1.46, 22.55], [-4.9, 2.81, 23.54], [-4.88, -5.63, 23.54], [-8.86, -1.37, 24.83], [-6.59, -2.75, 24.84], [-4.12, 4.15, 24.8], [-6.43, -5.61, 24.82], [-4.12, -6.97, 24.81], [-4.09, -4.3, 24.81], [-4.88, -8.43, 25.72], [-2.48, 4.22, 25.71], [-5.19, -5.71, 27.73], [-5.14, -2.93, 27.71], [-4.78, 5.79, 27.7], [-5.71, 6.96, 39.34], [-8.12, 2.78, 39.16], [-0.89, 1.33, 39.15], [-8.12, -0.14, 39.16], [-2.46, 1.32, 38.28], [-8.97, 1.32, 37.03], [-6.52, 5.57, 36.94], [-4.09, 6.96, 36.94], [-1.63, -0.1, 36.94], [-5.71, 6.96, 35.77], [-2.45, 1.33, 34.62], [-4.89, 8.37, 34.62], [-2.46, -1.49, 34.63], [-4.9, -5.73, 34.62], [-8.96, 1.33, 33.44], [-5.7, 6.98, 32.28], [-8.15, 2.73, 32.29], [-0.83, 1.33, 32.28], [-8.14, -0.09, 32.28], [-2.46, 1.33, 31.07], [-9.03, 1.23, 29.75], [-6.52, 5.57, 30.01], [-4.11, 6.96, 30.04], [-1.63, -0.1, 30.06], [-5.82, 6.76, 28.73], [-5.71, 1.33, 39.34], [-3.23, 5.6, 39.16], [-5.77, 4.15, 39.15], [-3.24, 2.68, 39.16], [-7.34, 4.14, 38.28], [-4.08, 4.14, 37.03], [-6.52, -0.07, 36.94], [-4.09, 1.32, 36.94], [-6.51, 2.72, 36.94], [-5.71, 1.32, 35.77], [-7.34, 4.14, 34.62], [-4.89, 2.73, 34.62], [-7.34, 1.33, 34.63], [-4.9, 5.55, 34.62], [-4.09, 4.14, 33.44], [-5.71, 1.31, 32.28], [-3.27, 5.56, 32.28], [-5.7, 4.14, 32.29], [-3.27, 2.73, 32.28], [-7.34, 4.15, 31.15], [-3.98, 4.14, 29.76], [-6.51, -0.06, 30.05], [-4.11, 1.32, 30.06], [-6.52, 2.72, 30.01], [-5.83, 1.53, 28.74], [-5.71, -4.31, 39.34], [-3.23, -0.04, 39.16], [-5.77, -1.49, 39.15], [-3.24, -2.96, 39.16], [-7.34, -1.49, 38.28], [-4.08, -1.5, 37.03], [-1.63, 2.75, 36.94], [-4.09, -4.32, 36.94], [-6.51, -2.92, 36.94], [-5.71, -4.31, 35.77], [-7.34, -1.49, 34.62], [-4.89, -2.91, 34.62], [-2.46, 4.15, 34.63], [-4.9, -0.09, 34.62], [-4.08, -1.5, 33.45], [-5.73, -4.31, 32.28], [-3.26, -0.08, 32.29], [-5.71, -1.5, 32.28], [-3.27, -2.9, 32.29], [-7.34, -1.49, 31.06], [-4.13, -1.4, 29.76], [-1.64, 2.75, 30.06], [-4.1, -4.31, 30.01], [-6.51, -2.92, 30.03], [-5.47, -4.31, 28.74]], "relaxed_positions_A": [[-0.73, 0.32, 7.3], [-4.53, -7.33, 7.11], [-5.44, -2.26, 6.74], [-4.75, -2.86, 8.29], [-7.47, 1.42, 8.27], [-5.72, -1.55, 9.36], [-8.05, -0.12, 9.22], [-5.76, 1.49, 9.29], [-0.87, -1.47, 9.4], [-3.13, -0.13, 9.14], [-3.25, -2.72, 9.47], [-7.31, -1.47, 10.45], [-2.43, -1.38, 10.54], [-6.47, 2.91, 11.54], [-4.15, 1.36, 11.54], [-6.47, -0.1, 11.53], [-4.03, -1.31, 11.56], [-1.7, -2.81, 11.58], [-1.59, -0.03, 11.57], [-7.31, 4.23, 12.69], [-4.9, -0.0, 12.68], [-3.32, -2.93, 13.77], [-5.57, -1.41, 13.77], [-3.32, 0.11, 13.77], [-5.76, 1.3, 13.77], [-8.01, 2.82, 13.77], [-8.2, 0.11, 13.77], [-4.88, -2.82, 14.86], [-7.32, 1.41, 14.86], [-4.01, 1.52, 15.95], [-1.76, 0.0, 15.95], [-4.01, -1.52, 15.95], [-1.56, -2.71, 15.95], [-6.64, 0.0, 15.95], [-6.45, 2.71, 15.95], [-7.32, -1.41, 17.03], [-2.44, -1.41, 17.03], [-8.2, -0.11, 18.12], [-3.13, -2.82, 18.12], [-0.88, -1.3, 18.12], [-3.32, -0.11, 18.12], [-5.57, 1.41, 18.12], [-5.76, -1.3, 18.12], [-2.44, -4.23, 19.21], [-4.88, 0.0, 19.21], [-1.56, 0.11, 20.29], [-6.64, 2.82, 20.29], [-8.89, 1.3, 20.29], [-6.45, 0.11, 20.29], [-4.2, -1.41, 20.29], [-4.01, 1.3, 20.29], [-4.89, -2.81, 21.39], [-7.33, 1.41, 21.38], [-5.73, -1.54, 22.52], [-8.02, 0.05, 22.47], [-5.77, 1.48, 22.57], [-5.7, 6.95, 22.58], [-3.16, 0.02, 22.5], [-3.29, -2.75, 22.51], [-7.35, -1.41, 23.6], [-2.45, -1.4, 23.55], [-6.39, 2.89, 24.82], [-4.06, 1.56, 24.81], [-6.37, -0.0, 25.15], [-4.01, -1.38, 24.69], [-1.72, -2.76, 24.79], [-1.75, -0.08, 24.8], [-2.43, -4.22, 25.72], [-4.68, 0.04, 25.79], [-2.25, -1.29, 27.73], [-4.79, 2.42, 27.75], [-7.3, 1.2, 27.77], [-3.17, -3.91, 7.3], [-2.09, -3.1, 7.11], [-3.0, 1.97, 6.74], [-2.31, 1.37, 8.29], [-5.03, 5.65, 8.27], [-3.27, 2.68, 9.36], [-5.61, 4.11, 9.22], [-3.31, 5.72, 9.29], [-3.31, -5.7, 9.4], [-5.57, -4.36, 9.14], [-5.7, -6.95, 9.47], [-4.87, 2.76, 10.45], [-4.87, -5.61, 10.54], [-8.91, -1.32, 11.54], [-6.59, -2.87, 11.54], [-4.03, 4.13, 11.53], [-6.47, -5.54, 11.56], [-4.14, -7.04, 11.58], [-4.03, -4.25, 11.57], [-9.75, -0.0, 12.69], [-2.46, 4.23, 12.68], [-0.88, 1.3, 13.77], [-3.13, 2.82, 13.77], [-5.76, -4.12, 13.77], [-3.32, 5.53, 13.77], [-5.57, 7.05, 13.77], [-5.76, 4.34, 13.77], [-2.44, 1.41, 14.86], [-4.88, 5.64, 14.86], [-6.45, -2.71, 15.95], [-4.2, -4.23, 15.95], [-1.56, 2.71, 15.95], [-4.01, -6.94, 15.95], [-4.2, 4.23, 15.95], [-4.01, 6.94, 15.95], [-4.88, 2.82, 17.03], [-4.88, -5.64, 17.03], [-5.76, 4.12, 18.12], [-5.57, -7.05, 18.12], [-3.32, -5.53, 18.12], [-5.76, -4.34, 18.12], [-8.01, -2.82, 18.12], [-3.32, 2.93, 18.12], [0.0, 0.0, 19.21], [-2.44, 4.23, 19.21], [-4.01, -4.12, 20.29], [-4.2, 7.05, 20.29], [-6.45, 5.53, 20.29], [-4.01, 4.34, 20.29], [-1.76, 2.82, 20.29], [-6.45, -2.93, 20.29], [-2.44, 1.41, 21.37], [-4.88, 5.63, 21.38], [-3.28, 2.73, 22.5], [-5.63, 4.23, 22.51], [-3.34, 5.69, 22.46], [-8.17, 2.76, 22.51], [-5.6, -4.2, 22.57], [-0.88, 1.48, 22.5], [-4.86, 2.83, 23.55], [-4.87, -5.66, 23.55], [-9.0, -1.26, 25.46], [-6.55, -2.91, 25.2], [-4.04, 4.18, 24.69], [-6.38, -5.71, 24.81], [-4.14, -7.06, 24.68], [-4.06, -4.37, 24.81], [-5.07, -8.25, 25.87], [-2.48, 4.06, 25.8], [-5.17, -5.67, 27.75], [-5.03, -2.89, 27.77], [-4.82, 5.6, 27.8], [-5.72, 6.96, 39.35], [-8.13, 2.78, 39.17], [-0.9, 1.32, 39.16], [-8.14, -0.14, 39.17], [-2.47, 1.32, 38.28], [-8.98, 1.32, 37.04], [-6.53, 5.56, 36.94], [-4.11, 6.95, 36.94], [-1.64, -0.1, 36.95], [-5.72, 6.96, 35.77], [-2.47, 1.32, 34.63], [-4.91, 8.36, 34.63], [-2.47, -1.5, 34.64], [-4.91, -5.73, 34.63], [-8.97, 1.32, 33.48], [-5.7, 6.97, 32.28], [-8.16, 2.72, 32.31], [-0.84, 1.33, 32.31], [-8.15, -0.09, 32.28], [-2.46, 1.32, 31.08], [-9.06, 1.25, 29.8], [-6.53, 5.56, 30.06], [-4.1, 6.98, 30.03], [-1.61, -0.08, 30.06], [-5.78, 6.7, 28.75], [-5.72, 1.32, 39.35], [-3.25, 5.6, 39.17], [-5.79, 4.14, 39.16], [-3.25, 2.67, 39.17], [-7.35, 4.14, 38.28], [-4.1, 4.14, 37.04], [-6.53, -0.08, 36.94], [-4.11, 1.32, 36.94], [-6.52, 2.72, 36.95], [-5.72, 1.32, 35.77], [-7.35, 4.14, 34.63], [-4.91, 2.73, 34.63], [-7.35, 1.32, 34.64], [-4.91, 5.55, 34.63], [-4.09, 4.14, 33.48], [-5.71, 1.3, 32.28], [-3.27, 5.56, 32.29], [-5.7, 4.14, 32.31], [-3.27, 2.71, 32.3], [-7.34, 4.14, 31.17], [-3.97, 4.08, 29.8], [-6.48, -0.08, 30.02], [-4.09, 1.29, 30.08], [-6.52, 2.72, 30.05], [-5.9, 1.5, 28.76], [-5.72, -4.32, 39.35], [-3.25, -0.04, 39.17], [-5.79, -1.49, 39.16], [-3.25, -2.96, 39.17], [-7.35, -1.5, 38.28], [-4.1, -1.5, 37.04], [-1.65, 2.74, 36.94], [-4.11, -4.32, 36.94], [-6.52, -2.92, 36.95], [-5.72, -4.32, 35.77], [-7.35, -1.5, 34.63], [-4.91, -2.91, 34.63], [-2.47, 4.14, 34.64], [-4.91, -0.09, 34.63], [-4.09, -1.5, 33.48], [-5.73, -4.32, 32.28], [-3.26, -0.09, 32.3], [-5.72, -1.51, 32.29], [-3.28, -2.9, 32.31], [-7.34, -1.5, 31.07], [-4.1, -1.39, 29.78], [-1.65, 2.75, 30.07], [-4.09, -4.32, 30.06], [-6.53, -2.94, 30.03], [-5.46, -4.26, 28.76]], "largest_force_eV_per_A": 0.046}, "notes_on_the_results": {"warnings": ["Alone, the slab of TeO₃ carries a field, by which its bare levels were moved 0.24 eV.", "Alone, the slab of TeO₃ has states deep in its gap, as a face that isn't fully reconstructed does. Its bare levels, the dipole and the work may therefore be far from a real surface's, and so may the line-up where the crystals hardly bond.", "The Fermi level has reached r²SCAN's own conduction band, whose carriers hold it back, so the barriers are less sure. The edges are read just behind the relaxed atoms.", "A negative barrier's size isn't reliable, since the edges were corrected after the charge had settled, and the k-mesh misses the band's extremum. It means that there is little or no barrier, and that the other is about the gap.", "The joined cell has rearranged, moving an atom of O in TeO₃ by 3.4 Å, and another search could end elsewhere.", "The crystals have begun to react or mix, and the values include that. These atoms have lost at least half of their shortest bonds to their own crystal, and are bonded to the other: 6 O of TeO₃ (from Te to Mo).", "Alone, the slab of TeO₃ has rearranged, moving an atom of O by 2.1 Å. Its bare levels are that slab's, and the work is measured against it."]}, "run_times": ["structure search with the learned potential PET-MAD and D3 (219 atoms): 1,035 s on 16 vCPUs (Intel Xeon).", "r²SCAN+rVV10 potentials and edges of a bulk crystal in our DFT code (8 atoms): 7 s on 16 vCPUs (Intel Xeon).", "HSE06 band edges of a bulk crystal in our DFT code (8 atoms): 11 s on 16 vCPUs (AMD EPYC).", "r²SCAN+rVV10 relaxation of a slab in our DFT code, 3 runs (75 to 219 atoms): 105 to 1,045 s each on 16 vCPUs (Intel Xeon).", "r²SCAN+rVV10 single point of a slab in our DFT code (219 atoms): 416 s on 60 vCPUs (AMD EPYC).", "r²SCAN+rVV10 single point of a slab in our DFT code, 2 runs (75 to 144 atoms): 83 to 210 s each on 16 vCPUs (Intel Xeon)."]}